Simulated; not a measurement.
{"formula": "LaPt2P2", "space_group": "I4/mmm", "property": "orbital make-up of the electronic states", "method": {"name": "r²SCAN, with Löwdin's projections of the states", "program": "our DFT code", "known_error": "In our tests on 61 crystals, our DFT code and VASP agreed within 0.05 eV on a centre and 1 point on a share nine times in ten, but another choice of orbitals often changes a share by 10 to 60% of itself, and typically moves a centre by 0.1 eV, or by 0.3 for an early metal's d and 0.7 for a metal's p."}, "notes": ["Our DFT code projects the states on free atoms' orbitals, made orthogonal by Löwdin's method, and our own script averages over energy, so counts and shares are approximate.", "A shell's centre is the mean energy of the middle 80% of its filled states, over all its element's atoms, and its marks are the means around their 10% and 90% points. Its count includes its share of the bonds, so a formally empty shell has one too.", "Energies are from the Fermi level, and states are counted down to −12 eV, or −17 for La 5d and P 3p. A shell may have gaps between its marks, so its centre is a mean and needn't be a level. Weight in a distant band can pull a mark far out, and the centre too.", "Densities of states are of both spins, and are converged to about 5%, except beside narrow peaks and in dips. Those at the Fermi level are averaged over about 0.1 eV, so beside a steep edge they take in its tail.", "The rest of the states lies in shells that aren't named, such as most elements' outer s, or in no orbital, as between the atoms. Most metals' empty p shells aren't projected on, so their neighbours' counts and shares take in part of that weight.", "The d shell of La is wide enough to take in part of the neighbours' states, so its weight in the filled states and at the Fermi level can be too high.", "The f shell of La is empty in the free atom, so its count is mixed in from other states, and its weight in the filled states and at the Fermi level depends much on the projection.", "These states are calculated without spin–orbit coupling, which would split Pt 5d."], "caution": "The crystal's structure or ground state is in some doubt; see the notes after the results.", "structure": {"cell": {"a": 4.324, "c": 19.27}, "sites": [["La", "4e", 0, 0, 0.1256], ["Pt", "4c", 0, 0.5, 0], ["Pt", "4e", 0, 0, 0.3049], ["P", "4d", 0, 0.5, 0.25], ["P", "4e", 0, 0, 0.4302]], "relaxed_in": "r²SCAN", "starting_structure": "a guess, made by putting other elements into another crystal's structure, and relaxing or resizing it with learned potentials"}, "values": {"filled_shells": {"La 5d": {"electrons_per_atom": 2.2, "centre_eV": -3.8, "lower_mark_eV": null, "upper_mark_eV": -0.9}, "La 4f": {"electrons_per_atom": 0.2, "centre_eV": -2.51, "lower_mark_eV": -5.9, "upper_mark_eV": -0.4}, "Pt 5d": {"electrons_per_atom": 8.8, "centre_eV": -4.45, "lower_mark_eV": -6.8, "upper_mark_eV": -2.0}, "P 3p": {"electrons_per_atom": 3.5, "centre_eV": -5.02, "lower_mark_eV": -7.8, "upper_mark_eV": -1.4}}, "states_at_the_fermi_level_per_eV_per_atom": 0.17, "mean_states_per_eV_per_atom_in_ranges_from_the_fermi_level": {"−1.5 to 0 eV": 0.36, "−0.3 to 0 eV": 0.16, "0 to 0.3 eV": 0.19, "0 to 1.5 eV": 0.49}, "shares_at_the_fermi_level_percent": {"P 3p": 32, "Pt 5d": 25, "La 5d": 18, "La 4f": 7, "the rest": 18}, "states_at_the_fermi_level_per_eV_per_atom_of_its_element": {"La 5d": 0.15, "La 4f": 0.059, "Pt 5d": 0.11, "P 3p": 0.14}}, "ground_state": {"method": "r²SCAN", "program": "our DFT code", "energy_above_hull_meV_per_atom": 83, "magnetic_order": "none"}, "notes_on_the_results": {"notes": ["Part of La 5d lies far down, among the s bands, which pull its lower mark down to −9.8 eV, so that isn't given as a value.", "Within 1.5 eV of the Fermi level the density of states, per eV and atom and averaged over about 0.1 eV, is highest (1.08) at the upper end of that range. Within 1.5 eV of the Fermi level it is lowest (0.15) at −0.15 eV.", "The remaining notes are on the crystal's structure and ground state.", "Learned potentials relaxed some other structures of this formula and put them higher, and DFT didn't calculate them, so one may still be lower."]}, "run_times": {"this_property": ["Our DFT code, r²SCAN single point with density of states (10 atoms, 9×9×9 k-mesh, 16×16×16 k-mesh for the density of states): 28 s on 16 vCPUs (AMD EPYC)."]}}